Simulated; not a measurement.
{"series": "Adsorption of compounds of W on a free monolayer of h-BN", "what_changes": "the ligands", "about": "These values are gathered from the members' own records, and the series may have further members that aren't given here. A pair of members is compared in the methods that have both. The methods disagree on it if two put it in opposite orders, each by more than any stated margin, and it's otherwise too close to tell if one is within that margin. Signs are counted likewise. A percentage is null where the mean size is within the margin. Agreement between methods doesn't show that they're right.", "quantities": [{"quantity": "adsorption energy, in eV", "methods_and_checks": ["Plane-wave PAW DFT, with one adsorbate in a periodic slab's cell. A learned potential proposed the poses, r²SCAN+rVV10 relaxed the best, and the other functionals took its lowest structure, which they relaxed again on metals and left as it was elsewhere, so another form may be lower in them. Each value is for the lowest structure found in which the adsorbate stays whole, counted from the clean slab and the free adsorbate, and is negative for binding. A member that reacted in every start, or in effect in its lowest structure, is missing. Reactions weren't searched for and no barrier was calculated, so a member with no remark on a lower product may be only metastable too. Members can also differ in their cell, as each one's coverage shows, and unlike surfaces in their slab's thickness and in how fully they're ended."], "members": [{"member": "WCl5", "note": "0.7 per nm²; no bond to the surface; its class is unchecked against measurements", "r²SCAN+rVV10": -0.45, "rev-vdW-DF2": -0.42, "RPBE-D3": -0.43, "HSE06-D3": -0.59, "ωB97M-V": -0.57}, {"member": "WF6", "note": "0.7 per nm²; no bond to the surface; its class is unchecked against measurements", "r²SCAN+rVV10": -0.28, "rev-vdW-DF2": -0.22, "RPBE-D3": -0.25, "HSE06-D3": -0.3, "ωB97M-V": -0.28}, {"member": "W(CO)6", "note": "0.7 per nm²; no bond to the surface; its class is unchecked against measurements", "r²SCAN+rVV10": -0.39, "rev-vdW-DF2": -0.33, "RPBE-D3": -0.36, "HSE06-D3": -0.44, "ωB97M-V": -0.44}, {"member": "W(NtBu)2(NMe2)2", "note": "0.7 per nm²; no bond to the surface; its class is unchecked against measurements", "r²SCAN+rVV10": -0.78, "rev-vdW-DF2": -0.74, "RPBE-D3": -0.78, "HSE06-D3": -0.88, "ωB97M-V": -0.94}], "agreement": {"margin": 0.05, "all methods": {"on_each_member's_sign": {"agree": 4, "disagree": 0}, "on_each_pair's_order": {"agree": 6, "disagree": 0}}, "rev-vdW-DF2 against r²SCAN+rVV10": {"on_each_member's_sign": {"agree": 4, "disagree": 0}, "on_each_pair's_order": {"agree": 6, "disagree": 0}, "mean_difference": 0.0475, "mean_absolute_difference_as_percent_of_the_mean_size": 10.0, "mean_absolute_difference_in_changes_between_members_as_percent_of_their_mean_size": 7.1}, "RPBE-D3 against r²SCAN+rVV10": {"on_each_member's_sign": {"agree": 4, "disagree": 0}, "on_each_pair's_order": {"agree": 6, "disagree": 0}, "mean_difference": 0.02, "mean_absolute_difference_as_percent_of_the_mean_size": 4.2, "mean_absolute_difference_in_changes_between_members_as_percent_of_their_mean_size": 6.4}, "HSE06-D3 against r²SCAN+rVV10": {"on_each_member's_sign": {"agree": 4, "disagree": 0}, "on_each_pair's_order": {"agree": 6, "disagree": 0}, "mean_difference": -0.0775, "mean_absolute_difference_as_percent_of_the_mean_size": 16.3, "mean_absolute_difference_in_changes_between_members_as_percent_of_their_mean_size": 26.3}, "ωB97M-V against r²SCAN+rVV10": {"on_each_member's_sign": {"agree": 4, "disagree": 0}, "on_each_pair's_order": {"agree": 6, "disagree": 0}, "mean_difference": -0.0825, "mean_absolute_difference_as_percent_of_the_mean_size": 17.4, "mean_absolute_difference_in_changes_between_members_as_percent_of_their_mean_size": 35.3}}}]}